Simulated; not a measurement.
{"material": "Pnnm CrB₄(001) on Pnma NdBO₃(011)", "family": "metals on semiconductors and insulators", "design": {"substrate": "NdBO3", "film": "CrB4", "fit": 1}, "method": "One abrupt interface between two stoichiometric slabs in vacuum, at 0 K, with the film strained to the substrate. Indices are on the axes of each space group's standard setting. Each crystal was relaxed beforehand in r²SCAN+rVV10 in VASP. The learned potential PET-MAD ranked its faces and endings, and with D3 chose the arrangement, and but for magnetic metals and some other magnets set the film's thinning and inner displacements and each slab's far face, which DFT holds as they are. r²SCAN+rVV10 in our DFT code (PAW, 480 eV, dipole correction) relaxed up to 6 Å on each side of the interface, and the same atoms of each slab alone, for up to three pairs of endings. The values are those of the pair with the highest work of separation less the cost of its two cuts, which is the potential's less what the bare slabs gain in DFT. Band edges are those of the unstrained bulk crystals in HSE06, plus any spin–orbit shift from r²SCAN in VASP, lined up by the atoms' potentials in each slab's middle, and followed to the interface along any field there.", "check_against_measurements": {"summary": "The barriers were compared with published measurements on 249 pairs, whatever face was measured and with a pair's two barriers related by its measured gap, and were 0.45 eV off for electrons and 0.53 for holes (root mean square), with the largest misses on wide gaps. Their differences between two substrates under one metal beat predicting none, though for electrons only narrowly without the gaps of over 5 eV, but those between two metals on one substrate didn't: they were 0.44 eV off against 0.38, though 70% of those measured at 0.2 eV or more had the right sign. The works were compared with those of 62 pairs, mostly from liquid drops on ceramics or glass and then raised by 28% (the median by which the solid metals' calculated surface energies exceed their liquids' measured surface tensions), and were 0.76 J/m² too high on average, most of all on nitrides, SiC and diamond, and their differences were worse than predicting none (1.04 against 0.54 J/m²). The dipole is unchecked. Where two metals' barriers were calculated to differ by 0.65 eV or more, the measured difference was typically a third of that, so a ranking of metals is the calculation's, and may not hold in real contacts. The 25 electron barriers that were calculated at 0.6 eV or less, with 1.5 eV or more for holes, were 0.5 eV too low on average. About a fifth of the library was added after this comparison: most of its magnets, ordered alloys and semimetals, every crystal of over 24 atoms, and those with Pr, Nd or a noble gas. Eleven electron barriers with those metals, seven of them Cr's, were then 0.77 eV off, or 0.43 without Cr on BN, which was 2.2 eV too low. Three more were stopped unfinished.", "properties": {"electron barrier": {"bar": "missed, with an error in a change of substrate of 0.63 eV, against a bar of 0.40 and 1.31 for predicting no change", "least_change_taken_as_resolved": "0.65 eV"}, "hole barrier": {"bar": "missed, with an error in a change of substrate of 0.80 eV, against a bar of 0.40 and 1.71 for predicting no change", "least_change_taken_as_resolved": "0.8 eV"}}, "failed": {"a barrier's change between two metals on one substrate": "an error of 0.44 eV, against a bar of 0.40 and 0.38 for predicting no change", "work of separation": "an error in a change of 1.04 J/m², against a bar of 0.45 and 0.54 for predicting no change"}}, "known_limit": "Against measurements of liquid metals on crystals with a gap, this method's works of separation did worse than predicting no change. They are those of ideal, clean faces, and can be many times the measured ones, above all on diamond, SiC and nitrides.", "warnings": ["The 4f electrons of Nd are held in the core, as for a trivalent atom, by pslibrary's PAW files with an added f projector that was set by agreement with VASP.", "In real NdBO₃, 4f levels can lie inside this gap, which may then be narrower by half an eV or more, and neither code has them.", "Nothing tests how far the two crystals would react in time, or whether this interface could be grown. Other faces, endings or oxygen contents can give very different values."], "substrate": {"formula": "NdBO3", "space_group": "Pnma", "lattice_lengths_A": [5.695, 5.04, 8.076], "face": "(011)", "cells_in_the_ending": 1, "outer_planes_before_relaxing": "Nd₂O₂, O₄ at 0.7 Å, B₄ at 1.4 Å, O₄ at 2.2 Å", "on_the_relaxed_bare_face": "each element's outermost atom lies at a depth of 0.0 Å for O, 0.2 Å for Nd and 1.3 Å for B", "hse06_gap_eV": 6.42, "r2scan_rvv10_gap_without_spin_orbit_coupling_eV": 5.26, "spin_orbit_coupling_included": true, "bare_ionisation_energy_eV": 5.77, "bare_electron_affinity_eV": -0.65}, "film": {"formula": "CrB4", "space_group": "Pnnm", "lattice_lengths_A": [4.706, 5.452, 2.845], "face": "(001)", "cells_in_the_ending": 1, "outer_planes_before_relaxing": "CrB₄, CrB₄ at 1.4 Å, CrB₄ at 2.8 Å", "on_the_relaxed_bare_face": "each element's outermost atom lies at a depth of 0.0 Å for B and 0.1 Å for Cr", "note": "The lattice lengths are the unstrained crystal's, and the bare levels the strained film's.", "bare_work_function_eV": 4.63}, "fit": "2 cells of CrB₄(001) on 1 of NdBO₃(011), with [010] along [100], in 54.2 Å² and 170 atoms; the film is strained by +4.5% and +1.1% in the plane and −1.3% along its normal", "values": {"electron_barrier_eV": 3.67, "hole_barrier_eV": 2.75, "work_of_separation_J_per_m2": 1.02, "shortest_distance_across_A": 2.11, "interface_dipole_eV": 1.62}, "standard_errors": {}, "definitions": {"electron_barrier_eV": "The substrate's conduction edge less the Fermi level.", "hole_barrier_eV": "The Fermi level less the substrate's valence edge.", "work_of_separation_J_per_m2": "The energy to part the interface into two relaxed slabs, with the film still strained.", "shortest_distance_across_A": "The shortest distance between an atom of the substrate and one of the film.", "interface_dipole_eV": "How far joining raises the film's levels against the substrate's, from where a common vacuum level puts them."}, "search": ["the learned potential PET-MAD, with D3's dispersion, relaxed 32 placings, and has a work of separation of 1.19 J/m² for this one", "NdBO₃ ends, before relaxing and in one cell of its face, in Nd₂O₂, O₄ at 0.7 Å, B₄ at 1.4 Å, O₄ at 2.2 Å", "CrB₄ ends, before relaxing and in one cell of its face, in CrB₄, CrB₄ at 1.4 Å, CrB₄ at 2.8 Å", "the potential has no spin, and was given La in place of Nd"], "other_endings": [], "bonding": "shortest distance across 2.11 Å (Cr–O, the film's atom first); contacts within 1.17 times their covalent radii and 0.7 Å of both atoms' shortest: Cr–O 3.7 per nm² at 2.11 Å, B–Nd 7.4 per nm² at 3.14–3.29 Å", "structure": {"cell_A": [[5.695, 0.0, 0.0], [0.0, 9.519, 0.0], [0.0, 0.0, 44.8]], "symbols": "Nd Nd O O O O O O B B B B O O O O O O Nd Nd Nd Nd O O O O O O B B B B O O O O O O Nd Nd Nd Nd O O O O O O B B B B O O O O O O Nd Nd Nd Nd O O O O O O B B B B O O O O O O Nd Nd Nd Nd O O O O O O B B B B O O O O O O Nd Nd Cr B B B B Cr B B B B Cr B B B B Cr B B B B Cr B B B B Cr B B B B Cr B B B B Cr B B B B Cr B B B B Cr B B B B Cr B B B B Cr B B B B Cr B B B B Cr B B B B", "substrate_atoms": 100, "positions_from_the_learned_potential_A": [[1.45, 2.32, 7.35], [1.4, 7.08, 7.35], [0.69, 4.68, 7.22], [2.15, 9.43, 7.22], [3.36, 5.96, 7.93], [5.19, 1.2, 7.93], [3.36, 3.52, 7.96], [5.18, 8.28, 7.96], [3.35, 4.75, 8.55], [5.19, 9.51, 8.55], [2.3, 9.44, 8.57], [0.54, 4.68, 8.58], [2.3, 1.11, 9.27], [0.54, 5.87, 9.27], [2.25, 8.27, 9.31], [0.59, 3.51, 9.31], [5.14, 0.01, 9.95], [3.4, 4.77, 9.95], [4.26, 2.39, 10.08], [4.29, 7.15, 10.08], [1.49, 4.86, 11.52], [1.36, 0.1, 11.52], [0.52, 7.2, 11.69], [2.33, 2.44, 11.69], [3.42, 8.56, 12.23], [5.12, 3.8, 12.23], [3.35, 6.19, 12.32], [5.19, 1.43, 12.32], [3.33, 7.41, 12.96], [5.22, 2.65, 12.96], [2.37, 2.47, 13.06], [0.48, 7.23, 13.06], [2.34, 3.69, 13.7], [0.5, 8.45, 13.7], [2.27, 1.32, 13.78], [0.58, 6.08, 13.78], [5.19, 2.68, 14.33], [3.35, 7.44, 14.33], [4.23, 5.03, 14.44], [4.32, 0.27, 14.44], [1.47, 7.52, 15.85], [1.38, 2.76, 15.85], [0.5, 0.35, 15.97], [2.34, 5.11, 15.97], [3.42, 1.71, 16.51], [5.12, 6.47, 16.51], [3.35, 8.86, 16.6], [5.19, 4.1, 16.6], [3.33, 0.55, 17.23], [5.22, 5.31, 17.23], [2.37, 5.14, 17.34], [0.48, 0.38, 17.34], [2.34, 6.36, 17.97], [0.5, 1.6, 17.97], [2.27, 3.99, 18.06], [0.58, 8.75, 18.06], [5.19, 5.35, 18.6], [3.35, 0.59, 18.6], [4.23, 7.69, 18.72], [4.32, 2.93, 18.72], [1.47, 0.67, 20.13], [1.38, 5.43, 20.13], [0.5, 3.02, 20.24], [2.34, 7.78, 20.24], [3.42, 4.38, 20.78], [5.12, 9.14, 20.78], [3.35, 2.01, 20.87], [5.19, 6.76, 20.87], [3.33, 3.22, 21.51], [5.22, 7.98, 21.51], [2.37, 7.81, 21.61], [0.48, 3.05, 21.61], [2.34, 9.03, 22.25], [0.5, 4.27, 22.25], [2.3, 6.66, 22.35], [0.55, 1.9, 22.35], [5.18, 8.02, 22.88], [3.36, 3.26, 22.88], [4.2, 0.83, 23.06], [4.34, 5.6, 23.06], [1.43, 3.3, 24.51], [1.42, 8.06, 24.52], [0.55, 5.69, 24.59], [2.3, 0.92, 24.59], [3.49, 6.95, 25.27], [5.05, 2.19, 25.26], [3.37, 4.61, 25.31], [5.17, 9.36, 25.32], [3.49, 5.79, 25.98], [5.06, 1.03, 25.98], [2.31, 0.93, 26.0], [0.54, 5.69, 26.0], [2.24, 2.17, 26.57], [0.61, 6.92, 26.59], [2.31, 9.24, 26.61], [0.55, 4.47, 26.59], [4.76, 1.05, 27.34], [3.79, 5.78, 27.34], [4.2, 3.39, 27.25], [4.34, 8.15, 27.27], [4.29, 5.76, 37.58], [2.07, 0.35, 37.49], [0.8, 6.42, 37.49], [0.41, 0.02, 37.58], [2.46, 6.74, 37.57], [1.44, 8.14, 36.28], [3.55, 7.4, 36.37], [5.02, 8.89, 36.38], [5.31, 7.08, 36.36], [3.26, 9.2, 36.36], [4.28, 5.76, 34.89], [2.18, 0.23, 34.91], [0.69, 6.53, 34.91], [0.41, 9.46, 34.91], [2.46, 6.83, 34.91], [1.44, 8.14, 33.53], [3.53, 7.35, 33.53], [5.04, 8.94, 33.53], [5.3, 7.09, 33.53], [3.26, 9.19, 33.53], [4.28, 5.76, 32.17], [2.18, 0.25, 32.14], [0.69, 6.52, 32.13], [0.41, 9.47, 32.14], [2.46, 6.82, 32.14], [1.44, 8.14, 30.78], [3.54, 7.39, 30.7], [5.03, 8.9, 30.71], [5.29, 7.07, 30.7], [3.28, 9.22, 30.7], [4.22, 5.77, 29.4], [2.12, 0.32, 29.52], [0.76, 6.44, 29.52], [0.46, 0.01, 29.52], [2.41, 6.75, 29.54], [4.29, 1.0, 37.58], [2.07, 5.11, 37.49], [0.8, 1.66, 37.49], [0.41, 4.78, 37.58], [2.46, 1.98, 37.57], [1.44, 3.38, 36.28], [3.55, 2.64, 36.37], [5.02, 4.13, 36.38], [5.31, 2.32, 36.36], [3.26, 4.44, 36.36], [4.28, 1.01, 34.89], [2.18, 4.99, 34.91], [0.69, 1.77, 34.91], [0.41, 4.7, 34.91], [2.46, 2.07, 34.91], [1.44, 3.38, 33.53], [3.53, 2.59, 33.53], [5.04, 4.18, 33.53], [5.3, 2.33, 33.53], [3.26, 4.43, 33.53], [4.29, 1.01, 32.17], [2.17, 5.0, 32.14], [0.71, 1.77, 32.13], [0.39, 4.69, 32.12], [2.48, 2.08, 32.13], [1.44, 3.38, 30.76], [3.57, 2.64, 30.69], [5.0, 4.13, 30.68], [5.33, 2.3, 30.7], [3.24, 4.47, 30.7], [4.36, 1.0, 29.4], [2.03, 5.09, 29.57], [0.84, 1.67, 29.58], [0.37, 4.78, 29.44], [2.5, 1.97, 29.46]], "relaxed_positions_A": [[1.45, 2.32, 7.35], [1.4, 7.08, 7.35], [0.69, 4.68, 7.22], [2.15, 9.43, 7.22], [3.36, 5.96, 7.93], [5.19, 1.2, 7.93], [3.36, 3.52, 7.96], [5.18, 8.28, 7.96], [3.35, 4.75, 8.55], [5.19, 9.51, 8.55], [2.3, 9.44, 8.57], [0.54, 4.68, 8.58], [2.3, 1.11, 9.27], [0.54, 5.87, 9.27], [2.25, 8.27, 9.31], [0.59, 3.51, 9.31], [5.14, 0.01, 9.95], [3.4, 4.77, 9.95], [4.26, 2.39, 10.08], [4.29, 7.15, 10.08], [1.49, 4.86, 11.52], [1.36, 0.1, 11.52], [0.52, 7.2, 11.69], [2.33, 2.44, 11.69], [3.42, 8.56, 12.23], [5.12, 3.8, 12.23], [3.35, 6.19, 12.32], [5.19, 1.43, 12.32], [3.33, 7.41, 12.96], [5.22, 2.65, 12.96], [2.37, 2.47, 13.06], [0.48, 7.23, 13.06], [2.34, 3.69, 13.7], [0.5, 8.45, 13.7], [2.27, 1.32, 13.78], [0.58, 6.08, 13.78], [5.19, 2.68, 14.33], [3.35, 7.44, 14.33], [4.23, 5.03, 14.44], [4.32, 0.27, 14.44], [1.47, 7.52, 15.85], [1.38, 2.76, 15.85], [0.5, 0.35, 15.97], [2.34, 5.11, 15.97], [3.42, 1.71, 16.51], [5.12, 6.47, 16.51], [3.35, 8.86, 16.6], [5.19, 4.1, 16.6], [3.33, 0.55, 17.23], [5.22, 5.31, 17.23], [2.37, 5.14, 17.34], [0.48, 0.38, 17.34], [2.34, 6.36, 17.97], [0.5, 1.6, 17.97], [2.27, 3.99, 18.06], [0.58, 8.75, 18.06], [5.19, 5.35, 18.6], [3.35, 0.59, 18.6], [4.23, 7.69, 18.72], [4.32, 2.93, 18.72], [1.47, 0.67, 20.13], [1.38, 5.43, 20.13], [0.5, 3.02, 20.24], [2.34, 7.78, 20.24], [3.42, 4.38, 20.78], [5.12, 9.14, 20.78], [3.35, 2.01, 20.87], [5.19, 6.76, 20.87], [3.33, 3.22, 21.51], [5.22, 7.98, 21.51], [2.37, 7.81, 21.61], [0.48, 3.05, 21.61], [2.34, 9.03, 22.25], [0.5, 4.27, 22.25], [2.29, 6.66, 22.34], [0.56, 1.9, 22.34], [5.18, 8.02, 22.88], [3.37, 3.26, 22.88], [4.2, 0.83, 22.99], [4.34, 5.6, 22.99], [1.44, 3.3, 24.42], [1.41, 8.06, 24.43], [0.52, 5.69, 24.49], [2.33, 0.91, 24.49], [3.45, 6.98, 25.16], [5.1, 2.21, 25.15], [3.33, 4.62, 25.19], [5.21, 9.38, 25.22], [3.45, 5.81, 25.86], [5.1, 1.05, 25.87], [2.34, 0.94, 25.89], [0.52, 5.7, 25.89], [2.28, 2.19, 26.45], [0.56, 6.94, 26.47], [2.34, 9.25, 26.51], [0.54, 4.48, 26.48], [4.79, 1.07, 27.22], [3.77, 5.79, 27.22], [4.21, 3.4, 27.08], [4.33, 8.16, 27.1], [4.28, 5.77, 37.46], [2.07, 0.36, 37.37], [0.8, 6.43, 37.37], [0.41, 0.03, 37.45], [2.46, 6.75, 37.45], [1.43, 8.15, 36.16], [3.54, 7.41, 36.25], [5.02, 8.9, 36.26], [5.31, 7.09, 36.24], [3.25, 9.21, 36.24], [4.28, 5.77, 34.76], [2.18, 0.24, 34.79], [0.69, 6.54, 34.79], [0.4, 9.47, 34.79], [2.46, 6.83, 34.79], [1.43, 8.15, 33.4], [3.52, 7.36, 33.4], [5.03, 8.95, 33.4], [5.3, 7.1, 33.4], [3.26, 9.2, 33.4], [4.27, 5.77, 32.02], [2.19, 0.22, 32.0], [0.67, 6.56, 32.0], [0.41, 9.48, 32.01], [2.45, 6.82, 32.01], [1.43, 8.15, 30.57], [3.57, 7.4, 30.53], [4.99, 8.9, 30.53], [5.28, 7.08, 30.54], [3.27, 9.22, 30.54], [4.22, 5.77, 29.28], [2.08, 0.35, 29.37], [0.78, 6.43, 29.37], [0.44, 0.03, 29.37], [2.42, 6.75, 29.38], [4.28, 1.01, 37.46], [2.07, 5.11, 37.37], [0.8, 1.67, 37.37], [0.41, 4.79, 37.45], [2.46, 1.99, 37.45], [1.43, 3.39, 36.16], [3.54, 2.65, 36.25], [5.02, 4.14, 36.26], [5.31, 2.33, 36.24], [3.25, 4.45, 36.24], [4.28, 1.01, 34.76], [2.18, 5.0, 34.79], [0.69, 1.78, 34.79], [0.4, 4.71, 34.79], [2.46, 2.08, 34.79], [1.43, 3.39, 33.4], [3.52, 2.6, 33.4], [5.03, 4.19, 33.4], [5.3, 2.34, 33.4], [3.26, 4.44, 33.4], [4.28, 1.01, 32.02], [2.18, 4.98, 32.0], [0.68, 1.8, 32.0], [0.4, 4.71, 31.99], [2.46, 2.07, 32.0], [1.43, 3.39, 30.56], [3.59, 2.65, 30.52], [4.97, 4.14, 30.52], [5.31, 2.32, 30.55], [3.25, 4.46, 30.55], [4.34, 1.02, 29.28], [1.99, 5.13, 29.44], [0.87, 1.65, 29.45], [0.35, 4.79, 29.28], [2.51, 1.99, 29.29]], "largest_force_eV_per_A": 0.065}, "run_times": ["structure search with the learned potential PET-MAD and D3 (170 atoms): 361 s on 16 vCPUs (Intel Xeon).", "r²SCAN+rVV10 potentials and edges of a bulk crystal in our DFT code (20 atoms): 11 s on 16 vCPUs (Intel Xeon).", "HSE06 band edges of a bulk crystal in our DFT code (20 atoms): 146 s on 16 vCPUs (AMD EPYC).", "r²SCAN+rVV10 relaxation of a slab in our DFT code, 3 runs (70 to 170 atoms): 80 to 954 s each on 16 vCPUs (Intel Xeon).", "r²SCAN+rVV10 single point of a slab in our DFT code, 3 runs (70 to 170 atoms): 123 to 610 s each on 16 vCPUs (Intel Xeon)."]}